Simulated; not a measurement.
{"material": "P6₃/mmc NbSe₂(0001) on P4₁2₁2 SiO₂(001)", "family": "metals on semiconductors and insulators", "design": {"substrate": "SiO2 P4_12_12", "film": "NbSe2", "fit": 1}, "method": "One abrupt interface between two stoichiometric slabs in vacuum, at 0 K, with the film strained to the substrate. Indices are on the axes of each space group's standard setting. Each crystal was relaxed beforehand in r²SCAN+rVV10 in VASP. The learned potential PET-MAD ranked its faces and endings, and with D3 chose the arrangement, and but for magnetic metals and some other magnets set the film's thinning and inner displacements and each slab's far face, which DFT holds as they are. r²SCAN+rVV10 in our DFT code (PAW, 480 eV, dipole correction) relaxed up to 6 Å on each side of the interface, and the same atoms of each slab alone, for up to three pairs of endings. The values are those of the pair with the highest work of separation less the cost of its two cuts, which is the potential's less what the bare slabs gain in DFT. Band edges are those of the unstrained bulk crystals in HSE06, plus any spin–orbit shift from r²SCAN in VASP, lined up by the atoms' potentials in each slab's middle, and followed to the interface along any field there.", "check_against_measurements": {"summary": "The barriers were compared with published measurements on 249 pairs, whatever face was measured and with a pair's two barriers related by its measured gap, and were 0.45 eV off for electrons and 0.53 for holes (root mean square), with the largest misses on wide gaps. Their differences between two substrates under one metal beat predicting none, though for electrons only narrowly without the gaps of over 5 eV, but those between two metals on one substrate didn't: they were 0.44 eV off against 0.38, though 70% of those measured at 0.2 eV or more had the right sign. The works were compared with those of 62 pairs, mostly from liquid drops on ceramics or glass and then raised by 28% (the median by which the solid metals' calculated surface energies exceed their liquids' measured surface tensions), and were 0.76 J/m² too high on average, most of all on nitrides, SiC and diamond, and their differences were worse than predicting none (1.04 against 0.54 J/m²). The dipole is unchecked. Where two metals' barriers were calculated to differ by 0.65 eV or more, the measured difference was typically a third of that, so a ranking of metals is the calculation's, and may not hold in real contacts. The 25 electron barriers that were calculated at 0.6 eV or less, with 1.5 eV or more for holes, were 0.5 eV too low on average. About a fifth of the library was added after this comparison: most of its magnets, ordered alloys and semimetals, every crystal of over 24 atoms, and those with Pr, Nd or a noble gas. Eleven electron barriers with those metals, seven of them Cr's, were then 0.77 eV off, or 0.43 without Cr on BN, which was 2.2 eV too low. Three more were stopped unfinished.", "properties": {"electron barrier": {"bar": "missed, with an error in a change of substrate of 0.63 eV, against a bar of 0.40 and 1.31 for predicting no change", "least_change_taken_as_resolved": "0.65 eV"}, "hole barrier": {"bar": "missed, with an error in a change of substrate of 0.80 eV, against a bar of 0.40 and 1.71 for predicting no change", "least_change_taken_as_resolved": "0.8 eV"}}, "failed": {"a barrier's change between two metals on one substrate": "an error of 0.44 eV, against a bar of 0.40 and 0.38 for predicting no change", "work of separation": "an error in a change of 1.04 J/m², against a bar of 0.45 and 0.54 for predicting no change"}}, "known_limit": "Against measurements of liquid metals on crystals with a gap, this method's works of separation did worse than predicting no change. They are those of ideal, clean faces, and can be many times the measured ones, above all on diamond, SiC and nitrides.", "warnings": ["Nothing tests how far the two crystals would react in time, or whether this interface could be grown. Other faces, endings or oxygen contents can give very different values."], "caution": "Some of these results are doubtful; see the notes after them.", "substrate": {"formula": "SiO2", "space_group": "P4_12_12", "lattice_lengths_A": [4.954, 4.954, 6.855], "face": "(001)", "cells_in_the_ending": 1, "outer_planes_before_relaxing": "O, Si at 1.3 Å, O at 1.7 Å, O at 2.5 Å", "on_the_relaxed_bare_face": "each element's outermost atom lies at a depth of 0.0 Å for O and 1.4 Å for Si", "hse06_gap_eV": 7.56, "r2scan_rvv10_gap_without_spin_orbit_coupling_eV": 6.27, "spin_orbit_coupling_included": false, "bare_ionisation_energy_eV": 11.43, "bare_electron_affinity_eV": 3.88}, "film": {"formula": "NbSe2", "space_group": "P6_3/mmc", "lattice_lengths_A": [3.467, 3.467, 12.687], "face": "(0001)", "cells_in_the_ending": 1, "outer_planes_before_relaxing": "Se, Nb at 1.7 Å", "on_the_relaxed_bare_face": "each element's outermost atom lies at a depth of 0.0 Å for Se and 1.7 Å for Nb", "note": "The lattice lengths are the unstrained crystal's, and the bare levels the strained film's.", "bare_work_function_eV": 5.75}, "fit": "12 cells of NbSe₂(0001) on 5 of SiO₂(001), with [11-20] along [110], in 122.7 Å² and 237 atoms; the film is strained by +1.0% and −2.8% in the plane and +0.8% along its normal", "values": {"electron_barrier_eV": 3.47, "hole_barrier_eV": 4.09, "work_of_separation_J_per_m2": 0.68, "shortest_distance_across_A": 1.79, "interface_dipole_eV": -1.6}, "standard_errors": {}, "definitions": {"electron_barrier_eV": "The substrate's conduction edge less the Fermi level.", "hole_barrier_eV": "The Fermi level less the substrate's valence edge.", "work_of_separation_J_per_m2": "The energy to part the interface into two relaxed slabs, with the film still strained.", "shortest_distance_across_A": "The shortest distance between an atom of the substrate and one of the film.", "interface_dipole_eV": "How far joining raises the film's levels against the substrate's, from where a common vacuum level puts them."}, "search": ["the learned potential PET-MAD, with D3's dispersion, relaxed 32 placings of 2 pairs of endings, and has a work of separation of 0.69 J/m² for this one", "SiO₂ ends, before relaxing and in one cell of its face, in O, Si at 1.3 Å, O at 1.7 Å, O at 2.5 Å", "NbSe₂ ends, before relaxing and in one cell of its face, in Se, Nb at 1.7 Å"], "other_endings": ["in the same DFT with SiO₂ ending in O, Si at 0.4 Å, O at 0.9 Å, O at 1.7 Å, which ranks 0.28 J/m² behind: electron barrier 3.87 eV, hole barrier 3.69 eV, dipole −2.02 eV and work of separation 0.41 J/m², with a bare ionisation energy of 11.46 eV for SiO₂ and Se–O nearest across (its joined cell's furthest atom, of O, moved 2.58 Å; less sure, for states deep in a bare slab's gap, a rearranged joined cell and a rearranged bare slab)"], "bonding": "shortest distance across 1.79 Å (Se–O, the film's atom first); contacts within 1.17 times their covalent radii and 0.7 Å of both atoms' shortest: Se–O 1.6 per nm² at 1.79–1.80 Å, Se–Si 2.4 per nm² at 2.38–2.68 Å", "structure": {"cell_A": [[4.954, 4.954, 0.0], [-14.861, 9.907, 0.0], [0.0, 0.0, 43.2]], "symbols": "O Si O O Si O O Si O O Si O O Si O O Si O O Si O O Si O O Si O O Si O O Si O O Si O O Si O O Si O O Si O O Si O O Si O O Si O O Si O O Si O O Si O O Si O O Si O O Si O O Si O O Si O O Si O O Si O O Si O O Si O O Si O O Si O O Si O O Si O O Si O O Si O O Si O O Si O O Si O O Si O O Si O O Si O O Si O O Si O O Si O O Si O O Si O O Si O O Si O O Si O O Si O O Si O O Si O O Si O O Si O Se Nb Se Se Nb Se Se Nb Se Se Nb Se Se Nb Se Se Nb Se Se Nb Se Se Nb Se Se Nb Se Se Nb Se Se Nb Se Se Nb Se Se Nb Se Se Nb Se Se Nb Se Se Nb Se Se Nb Se Se Nb Se Se Nb Se Se Nb Se Se Nb Se Se Nb Se Se Nb Se Se Nb Se", "substrate_atoms": 165, "positions_from_the_learned_potential_A": [[-6.86, 11.21, 6.6], [-8.0, 10.85, 7.52], [-13.6, 9.41, 7.82], [-8.69, 11.84, 8.59], [-8.4, 13.36, 9.07], [-11.82, 8.59, 9.54], [-9.35, 13.69, 10.33], [-10.88, 8.94, 10.8], [-6.14, 10.48, 11.24], [-11.21, 8.0, 12.06], [-6.47, 11.42, 12.51], [-8.0, 11.21, 12.96], [-5.52, 11.08, 13.78], [-8.94, 10.87, 14.23], [-13.69, 9.34, 14.68], [-8.6, 11.82, 15.49], [-8.39, 13.35, 15.94], [-11.82, 8.6, 16.39], [-9.34, 13.69, 17.2], [-10.87, 8.94, 17.65], [-6.13, 10.48, 18.1], [-11.21, 8.0, 18.92], [-6.47, 11.42, 19.37], [-8.03, 11.25, 19.69], [-5.57, 11.15, 20.66], [-8.89, 10.84, 20.97], [-13.96, 9.34, 21.69], [-8.5, 11.75, 22.23], [-8.49, 13.25, 22.81], [-11.94, 8.73, 23.16], [-9.43, 13.19, 24.15], [-10.88, 9.41, 24.15], [-11.16, 8.76, 25.57], [-1.91, 6.25, 6.6], [-3.05, 5.9, 7.52], [-3.69, 9.41, 7.82], [-3.73, 6.89, 8.59], [-3.45, 8.41, 9.07], [-1.91, 8.59, 9.54], [-4.39, 8.74, 10.33], [-5.92, 3.99, 10.8], [-1.18, 5.52, 11.24], [-1.3, 8.0, 12.06], [-1.51, 6.47, 12.51], [-3.05, 6.26, 12.96], [-0.57, 6.13, 13.78], [-3.99, 5.92, 14.23], [-3.78, 9.34, 14.68], [-3.65, 6.86, 15.49], [-3.44, 8.39, 15.94], [-1.91, 8.6, 16.39], [-4.38, 8.73, 17.2], [-5.92, 3.99, 17.65], [-1.17, 5.52, 18.1], [-1.3, 8.0, 18.92], [-1.51, 6.47, 19.37], [-3.06, 6.3, 19.79], [-0.56, 6.04, 20.62], [-3.97, 5.97, 21.06], [-4.08, 9.34, 21.63], [-3.57, 6.9, 22.33], [-3.57, 8.42, 22.84], [-2.11, 8.95, 23.21], [-4.52, 8.47, 24.18], [-6.04, 4.65, 24.27], [-1.62, 9.16, 25.71], [-6.86, 6.25, 6.6], [-8.0, 5.9, 7.52], [-8.65, 9.41, 7.82], [-8.69, 6.89, 8.59], [-8.4, 8.41, 9.07], [-6.87, 8.59, 9.54], [-9.35, 8.74, 10.33], [-5.92, 8.94, 10.8], [-6.14, 5.52, 11.24], [-6.26, 8.0, 12.06], [-6.47, 6.47, 12.51], [-8.0, 6.26, 12.96], [-5.52, 6.13, 13.78], [-3.99, 10.87, 14.23], [-8.73, 9.34, 14.68], [-8.6, 6.86, 15.49], [-8.39, 8.39, 15.94], [-6.86, 8.6, 16.39], [-9.34, 8.73, 17.2], [-5.92, 8.94, 17.65], [-6.13, 5.52, 18.1], [-6.26, 8.0, 18.92], [-6.47, 6.47, 19.37], [-7.99, 6.17, 19.87], [-5.52, 6.19, 20.65], [-4.05, 10.87, 21.1], [-8.52, 9.3, 21.33], [-8.61, 6.88, 22.34], [-8.37, 8.43, 22.67], [-6.93, 8.59, 23.38], [-9.39, 9.0, 23.76], [-5.99, 7.84, 24.44], [-6.0, 6.26, 24.17], [-11.82, 11.21, 6.6], [-12.95, 10.85, 7.52], [1.26, 4.46, 7.82], [1.22, 1.94, 8.59], [1.5, 3.45, 9.07], [3.04, 3.63, 9.54], [0.56, 3.79, 10.33], [3.99, 3.99, 10.8], [-11.09, 10.48, 11.24], [-11.21, 12.95, 12.06], [-11.42, 11.42, 12.51], [-12.95, 11.21, 12.96], [-10.48, 11.08, 13.78], [-13.9, 10.87, 14.23], [1.17, 4.38, 14.68], [1.3, 1.91, 15.49], [1.51, 3.44, 15.94], [3.05, 3.65, 16.39], [0.57, 3.78, 17.2], [3.99, 3.99, 17.65], [-11.08, 10.48, 18.1], [-11.21, 12.95, 18.92], [-11.42, 11.42, 19.37], [-12.93, 11.1, 19.87], [-10.45, 11.05, 20.63], [0.94, 0.95, 21.12], [1.42, 4.49, 21.67], [1.37, 1.94, 22.32], [1.53, 3.45, 22.89], [2.9, 3.53, 23.75], [0.34, 3.75, 23.94], [-10.86, 12.56, 24.52], [-11.0, 11.02, 24.08], [-1.91, 1.3, 6.6], [1.91, 5.9, 7.52], [-3.69, 4.46, 7.82], [1.22, 6.89, 8.59], [-3.45, 3.45, 9.07], [-1.91, 3.63, 9.54], [-4.39, 3.79, 10.33], [-0.97, 3.99, 10.8], [3.77, 5.52, 11.24], [-1.3, 3.05, 12.06], [-1.51, 1.51, 12.51], [1.91, 6.26, 12.96], [-0.57, 1.17, 13.78], [0.96, 5.92, 14.23], [-3.78, 4.38, 14.68], [1.3, 6.86, 15.49], [-3.44, 3.44, 15.94], [-1.91, 3.65, 16.39], [-4.38, 3.78, 17.2], [-0.96, 3.99, 17.65], [3.78, 5.52, 18.1], [-1.3, 3.05, 18.92], [-1.51, 1.51, 19.37], [1.91, 6.3, 19.86], [-0.57, 1.24, 20.65], [0.97, 5.95, 21.13], [-3.76, 4.44, 21.49], [1.14, 6.96, 22.39], [-3.6, 3.54, 22.81], [-2.12, 3.74, 23.44], [-4.59, 4.04, 23.97], [-0.98, 2.87, 24.14], [-1.09, 1.4, 24.52], [-4.83, 3.36, 36.6], [1.51, 6.93, 34.92], [-4.83, 3.36, 33.27], [-2.91, 3.92, 30.44], [1.49, 6.95, 28.76], [-2.89, 3.91, 27.05], [-2.35, 5.84, 36.6], [-0.96, 4.45, 34.92], [-2.35, 5.84, 33.27], [-0.41, 6.38, 30.49], [-1.02, 4.51, 28.77], [-0.44, 6.39, 27.09], [-5.66, 6.66, 36.6], [-4.27, 5.28, 34.92], [-5.65, 6.67, 33.27], [-3.85, 7.29, 30.4], [-4.14, 5.34, 28.74], [-3.67, 7.18, 27.04], [-8.96, 7.49, 36.6], [-7.57, 6.1, 34.92], [-8.95, 7.49, 33.27], [-7.04, 8.14, 30.22], [-7.7, 6.29, 28.58], [-6.89, 8.05, 26.66], [-3.18, 9.14, 36.6], [-1.79, 7.76, 34.92], [-3.18, 9.14, 33.27], [-6.26, 4.82, 30.24], [-1.88, 7.58, 28.85], [-6.23, 4.62, 27.43], [-6.48, 9.97, 36.6], [-5.09, 8.58, 34.92], [-6.48, 9.97, 33.27], [-4.56, 10.57, 30.27], [-5.14, 8.67, 28.57], [-4.54, 10.57, 26.87], [-9.78, 10.79, 36.6], [-8.39, 9.41, 34.92], [-9.78, 10.79, 33.27], [-7.9, 11.35, 30.21], [-8.26, 9.5, 28.44], [-7.86, 11.44, 26.82], [-12.26, 8.31, 36.6], [-5.92, 11.88, 34.92], [-12.26, 8.32, 33.27], [-10.31, 8.95, 30.08], [-6.0, 11.8, 28.59], [-10.49, 8.92, 27.23], [-10.61, 14.09, 36.6], [-9.22, 12.71, 34.92], [-10.61, 14.1, 33.27], [-13.64, 9.73, 30.33], [-9.18, 12.85, 28.54], [-13.72, 9.86, 26.92], [0.95, 5.01, 36.6], [2.34, 3.63, 34.92], [0.95, 5.01, 33.27], [2.87, 5.58, 30.39], [2.23, 3.75, 28.64], [2.82, 5.66, 27.05], [-13.09, 11.62, 36.6], [-11.7, 10.23, 34.92], [-13.08, 11.62, 33.27], [-11.11, 12.28, 30.2], [-11.9, 10.44, 28.63], [-11.16, 12.36, 26.85], [-1.53, 2.54, 36.6], [-0.14, 1.15, 34.92], [-1.52, 2.54, 33.27], [0.41, 3.12, 30.38], [-0.19, 1.25, 28.7], [0.3, 3.16, 27.03]], "relaxed_positions_A": [[-6.86, 11.21, 6.6], [-8.0, 10.85, 7.52], [-13.6, 9.41, 7.82], [-8.69, 11.84, 8.59], [-8.4, 13.36, 9.07], [-11.82, 8.59, 9.54], [-9.35, 13.69, 10.33], [-10.88, 8.94, 10.8], [-6.14, 10.48, 11.24], [-11.21, 8.0, 12.06], [-6.47, 11.42, 12.51], [-8.0, 11.21, 12.96], [-5.52, 11.08, 13.78], [-8.94, 10.87, 14.23], [-13.69, 9.34, 14.68], [-8.6, 11.82, 15.49], [-8.39, 13.35, 15.94], [-11.82, 8.6, 16.39], [-9.34, 13.69, 17.2], [-10.87, 8.94, 17.65], [-6.13, 10.48, 18.1], [-11.21, 8.0, 18.92], [-6.47, 11.42, 19.37], [-8.04, 11.23, 19.66], [-5.58, 11.17, 20.66], [-8.9, 10.84, 20.95], [-13.98, 9.32, 21.61], [-8.47, 11.75, 22.21], [-8.5, 13.27, 22.76], [-11.95, 8.78, 23.06], [-9.43, 13.2, 24.1], [-10.92, 9.44, 24.08], [-11.31, 8.78, 25.49], [-1.91, 6.25, 6.6], [-3.05, 5.9, 7.52], [-3.69, 9.41, 7.82], [-3.73, 6.89, 8.59], [-3.45, 8.41, 9.07], [-1.91, 8.59, 9.54], [-4.39, 8.74, 10.33], [-5.92, 3.99, 10.8], [-1.18, 5.52, 11.24], [-1.3, 8.0, 12.06], [-1.51, 6.47, 12.51], [-3.05, 6.26, 12.96], [-0.57, 6.13, 13.78], [-3.99, 5.92, 14.23], [-3.78, 9.34, 14.68], [-3.65, 6.86, 15.49], [-3.44, 8.39, 15.94], [-1.91, 8.6, 16.39], [-4.38, 8.73, 17.2], [-5.92, 3.99, 17.65], [-1.17, 5.52, 18.1], [-1.3, 8.0, 18.92], [-1.51, 6.47, 19.37], [-3.05, 6.27, 19.81], [-0.56, 6.08, 20.62], [-3.94, 5.94, 21.1], [-4.12, 9.34, 21.57], [-3.6, 6.94, 22.33], [-3.61, 8.46, 22.82], [-2.15, 9.03, 23.14], [-4.57, 8.55, 24.15], [-6.1, 4.69, 24.23], [-1.81, 9.27, 25.64], [-6.86, 6.25, 6.6], [-8.0, 5.9, 7.52], [-8.65, 9.41, 7.82], [-8.69, 6.89, 8.59], [-8.4, 8.41, 9.07], [-6.87, 8.59, 9.54], [-9.35, 8.74, 10.33], [-5.92, 8.94, 10.8], [-6.14, 5.52, 11.24], [-6.26, 8.0, 12.06], [-6.47, 6.47, 12.51], [-8.0, 6.26, 12.96], [-5.52, 6.13, 13.78], [-3.99, 10.87, 14.23], [-8.73, 9.34, 14.68], [-8.6, 6.86, 15.49], [-8.39, 8.39, 15.94], [-6.86, 8.6, 16.39], [-9.34, 8.73, 17.2], [-5.92, 8.94, 17.65], [-6.13, 5.52, 18.1], [-6.26, 8.0, 18.92], [-6.47, 6.47, 19.37], [-7.99, 6.2, 19.87], [-5.49, 6.11, 20.63], [-4.06, 10.88, 21.1], [-8.57, 9.29, 21.3], [-8.63, 6.87, 22.35], [-8.41, 8.44, 22.66], [-6.96, 8.62, 23.34], [-9.42, 9.0, 23.76], [-6.02, 7.88, 24.4], [-5.97, 6.3, 24.13], [-11.82, 11.21, 6.6], [-12.95, 10.85, 7.52], [1.26, 4.46, 7.82], [1.22, 1.94, 8.59], [1.5, 3.45, 9.07], [3.04, 3.63, 9.54], [0.56, 3.79, 10.33], [3.99, 3.99, 10.8], [-11.09, 10.48, 11.24], [-11.21, 12.95, 12.06], [-11.42, 11.42, 12.51], [-12.95, 11.21, 12.96], [-10.48, 11.08, 13.78], [-13.9, 10.87, 14.23], [1.17, 4.38, 14.68], [1.3, 1.91, 15.49], [1.51, 3.44, 15.94], [3.05, 3.65, 16.39], [0.57, 3.78, 17.2], [3.99, 3.99, 17.65], [-11.08, 10.48, 18.1], [-11.21, 12.95, 18.92], [-11.42, 11.42, 19.37], [-12.94, 11.08, 19.82], [-10.46, 11.06, 20.63], [0.94, 0.94, 21.09], [1.44, 4.49, 21.56], [1.44, 1.95, 22.24], [1.52, 3.46, 22.79], [2.89, 3.57, 23.65], [0.3, 3.8, 23.77], [-10.89, 12.6, 24.43], [-11.01, 11.05, 24.02], [-1.91, 1.3, 6.6], [1.91, 5.9, 7.52], [-3.69, 4.46, 7.82], [1.22, 6.89, 8.59], [-3.45, 3.45, 9.07], [-1.91, 3.63, 9.54], [-4.39, 3.79, 10.33], [-0.97, 3.99, 10.8], [3.77, 5.52, 11.24], [-1.3, 3.05, 12.06], [-1.51, 1.51, 12.51], [1.91, 6.26, 12.96], [-0.57, 1.17, 13.78], [0.96, 5.92, 14.23], [-3.78, 4.38, 14.68], [1.3, 6.86, 15.49], [-3.44, 3.44, 15.94], [-1.91, 3.65, 16.39], [-4.38, 3.78, 17.2], [-0.96, 3.99, 17.65], [3.78, 5.52, 18.1], [-1.3, 3.05, 18.92], [-1.51, 1.51, 19.37], [1.9, 6.35, 19.83], [-0.57, 1.25, 20.64], [0.99, 5.98, 21.11], [-3.6, 4.46, 21.65], [1.17, 6.96, 22.39], [-3.55, 3.49, 22.96], [-2.19, 3.54, 23.83], [-4.68, 3.99, 23.99], [-0.84, 2.79, 24.31], [-0.69, 1.27, 24.26], [-5.06, 3.44, 36.58], [1.28, 7.01, 34.9], [-5.05, 3.45, 33.25], [-3.14, 3.96, 30.33], [1.16, 7.03, 28.65], [-3.21, 4.03, 27.0], [-2.58, 5.92, 36.58], [-1.19, 4.54, 34.9], [-2.58, 5.92, 33.25], [-0.66, 6.44, 30.38], [-1.29, 4.64, 28.63], [-0.73, 6.52, 26.96], [-5.88, 6.75, 36.58], [-4.49, 5.36, 34.9], [-5.88, 6.75, 33.25], [-4.08, 7.39, 30.39], [-4.4, 5.48, 28.73], [-3.92, 7.29, 26.97], [-9.19, 7.57, 36.58], [-7.8, 6.19, 34.9], [-9.18, 7.57, 33.25], [-7.27, 8.23, 30.2], [-7.92, 6.37, 28.56], [-7.08, 8.11, 26.61], [-3.41, 9.22, 36.58], [-2.02, 7.84, 34.9], [-3.4, 9.23, 33.25], [-6.49, 4.88, 30.19], [-2.15, 7.68, 28.78], [-6.46, 4.72, 27.37], [-6.71, 10.05, 36.58], [-5.32, 8.66, 34.9], [-6.71, 10.05, 33.25], [-4.79, 10.66, 30.25], [-5.35, 8.75, 28.55], [-4.75, 10.63, 26.82], [-10.01, 10.87, 36.58], [-8.62, 9.49, 34.9], [-10.01, 10.88, 33.25], [-8.15, 11.47, 30.14], [-8.43, 9.56, 28.39], [-8.08, 11.51, 26.76], [-12.49, 8.4, 36.58], [-6.15, 11.97, 34.9], [-12.48, 8.4, 33.25], [-10.54, 9.03, 29.97], [-6.21, 11.86, 28.53], [-10.66, 8.96, 27.15], [-10.84, 14.18, 36.58], [-9.45, 12.79, 34.9], [-10.83, 14.18, 33.25], [-13.9, 9.82, 30.22], [-9.41, 12.95, 28.44], [-13.92, 9.9, 26.77], [0.72, 5.09, 36.58], [2.11, 3.71, 34.9], [0.73, 5.1, 33.25], [2.64, 5.63, 30.2], [2.0, 3.87, 28.44], [2.54, 5.77, 26.85], [-13.31, 11.7, 36.58], [-11.92, 10.31, 34.9], [-13.31, 11.7, 33.25], [-11.4, 12.36, 30.03], [-12.15, 10.46, 28.52], [-11.36, 12.42, 26.75], [-1.75, 2.62, 36.58], [-0.37, 1.23, 34.9], [-1.75, 2.62, 33.25], [0.16, 3.18, 30.14], [-0.43, 1.25, 28.51], [-0.04, 3.23, 26.82]], "largest_force_eV_per_A": 0.143}, "notes_on_the_results": {"warnings": ["Alone, the slab of SiO₂ has states deep in its gap, as a face that isn't fully reconstructed does. Its bare levels, the dipole and the work may therefore be far from a real surface's, and so may the line-up where the crystals hardly bond.", "The joined cell has rearranged, moving an atom of O in SiO₂ by 2.6 Å, and another search could end elsewhere.", "Alone, the slab of SiO₂ has rearranged, moving an atom of O by 2.5 Å, much as in the joined cell. Its bare levels are that slab's, and the work is measured against it."]}, "run_times": ["structure search with the learned potential PET-MAD and D3 (237 atoms): 1,145 s on 16 vCPUs (AMD EPYC).", "r²SCAN+rVV10 potentials and edges of a bulk crystal in our DFT code (12 atoms): 4 s on 16 vCPUs (AMD EPYC).", "HSE06 band edges of a bulk crystal in our DFT code (12 atoms): 8 s on 16 vCPUs (AMD EPYC).", "r²SCAN+rVV10 relaxation of a slab in our DFT code, 5 runs (72 to 237 atoms): 219 to 2,272 s each on 16 vCPUs (Intel Xeon).", "r²SCAN+rVV10 single point of a slab in our DFT code, 2 runs (237 atoms): 283 to 306 s each on 60 vCPUs (Intel Xeon).", "r²SCAN+rVV10 single point of a slab in our DFT code, 3 runs (72 to 165 atoms): 82 to 285 s each on 16 vCPUs (Intel Xeon)."]}